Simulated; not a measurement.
{"series": "Ordered monolayers: R = 11-aminoundecyl; bare Cu(100); 4.51 molecules per nm²", "what_changes": "the head", "about": "These values are gathered from the members' own records, and the series may have further members that aren't given here. A pair of members is compared in the methods that have both. The methods disagree on it if two put it in opposite orders, each by more than any stated margin, and it's otherwise too close to tell if one is within that margin. Signs are counted likewise. A percentage is null where the mean size is within the margin. Agreement between methods doesn't show that they're right.", "quantities": [{"quantity": "the energy of the equation, per molecule, in eV", "methods_and_checks": ["Plane-wave PAW DFT in VASP 6.6.1, at 0 K with no vibrations. rev-vdW-DF2 relaxed the structures, and r²SCAN+rVV10, optB88-vdW and BEEF-vdW are single points on those. These calculations missed our marks against measured monolayers, as their changes of work function are off by 69 to 87%, mostly too negative, and their energies are unchecked. A second, harder search of 55 random layers found a packing over 0.1 eV lower for 3 of them, by up to 0.3 eV (16%). It moved their changes of work function, which depend strongly on the packing, by about 0.14 eV (12%) on average, and by up to 1.6 eV."], "members": [{"member": "R–COOH → RCOO* + ½ H₂", "rev-vdW-DF2": -1.88, "r²SCAN+rVV10": -2.14, "optB88-vdW": -2.38, "BEEF-vdW": -1.55}, {"member": "R–PO(OH)₂ → RPO₃H* + ½ H₂", "rev-vdW-DF2": -2.68, "r²SCAN+rVV10": -3.04, "optB88-vdW": -3.23, "BEEF-vdW": -2.01}, {"member": "R–SH → RS* + ½ H₂", "rev-vdW-DF2": -2.39, "r²SCAN+rVV10": -2.68, "optB88-vdW": -2.72, "BEEF-vdW": -1.85}], "agreement": {"margin": 0.1, "all methods": {"on_each_member's_sign": {"agree": 3, "disagree": 0}, "on_each_pair's_order": {"agree": 3, "disagree": 0}}, "r²SCAN+rVV10 against rev-vdW-DF2": {"on_each_member's_sign": {"agree": 3, "disagree": 0}, "on_each_pair's_order": {"agree": 3, "disagree": 0}, "mean_difference": -0.303, "mean_absolute_difference_as_percent_of_the_mean_size": 13.1, "mean_absolute_difference_in_changes_between_members_as_percent_of_their_mean_size": 12.5}, "optB88-vdW against rev-vdW-DF2": {"on_each_member's_sign": {"agree": 3, "disagree": 0}, "on_each_pair's_order": {"agree": 3, "disagree": 0}, "mean_difference": -0.46, "mean_absolute_difference_as_percent_of_the_mean_size": 19.9, "mean_absolute_difference_in_changes_between_members_as_percent_of_their_mean_size": 27.5}, "BEEF-vdW against rev-vdW-DF2": {"on_each_member's_sign": {"agree": 3, "disagree": 0}, "on_each_pair's_order": {"agree": 3, "disagree": 0}, "mean_difference": 0.513, "mean_absolute_difference_as_percent_of_the_mean_size": 22.2, "mean_absolute_difference_in_changes_between_members_as_percent_of_their_mean_size": 42.5}}}, {"quantity": "the change of work function, in eV", "methods_and_checks": ["Plane-wave PAW DFT in VASP 6.6.1, at 0 K with no vibrations. rev-vdW-DF2 relaxed the structures, and r²SCAN+rVV10, optB88-vdW and BEEF-vdW are single points on those. These calculations missed our marks against measured monolayers, as their changes of work function are off by 69 to 87%, mostly too negative, and their energies are unchecked. A second, harder search of 55 random layers found a packing over 0.1 eV lower for 3 of them, by up to 0.3 eV (16%). It moved their changes of work function, which depend strongly on the packing, by about 0.14 eV (12%) on average, and by up to 1.6 eV."], "members": [{"member": "R–COOH → RCOO* + ½ H₂", "rev-vdW-DF2": -1.57, "r²SCAN+rVV10": -1.62, "optB88-vdW": -1.51, "BEEF-vdW": -1.35}, {"member": "R–PO(OH)₂ → RPO₃H* + ½ H₂", "rev-vdW-DF2": -0.31, "r²SCAN+rVV10": -0.33, "optB88-vdW": -0.28, "BEEF-vdW": -0.13}, {"member": "R–SH → RS* + ½ H₂", "rev-vdW-DF2": -2.18, "r²SCAN+rVV10": -2.23, "optB88-vdW": -2.05, "BEEF-vdW": -2.0}], "agreement": {"margin": 0.3, "all methods": {"on_each_member's_sign": {"agree": 2, "disagree": 0, "too_close_to_tell": 1}, "on_each_pair's_order": {"agree": 3, "disagree": 0}}, "r²SCAN+rVV10 against rev-vdW-DF2": {"on_each_member's_sign": {"agree": 3, "disagree": 0}, "on_each_pair's_order": {"agree": 3, "disagree": 0}, "mean_difference": -0.04, "mean_absolute_difference_as_percent_of_the_mean_size": 3.0, "mean_absolute_difference_in_changes_between_members_as_percent_of_their_mean_size": 1.6}, "optB88-vdW against rev-vdW-DF2": {"on_each_member's_sign": {"agree": 2, "disagree": 0, "too_close_to_tell": 1}, "on_each_pair's_order": {"agree": 3, "disagree": 0}, "mean_difference": 0.0733, "mean_absolute_difference_as_percent_of_the_mean_size": 5.4, "mean_absolute_difference_in_changes_between_members_as_percent_of_their_mean_size": 5.3}, "BEEF-vdW against rev-vdW-DF2": {"on_each_member's_sign": {"agree": 2, "disagree": 0, "too_close_to_tell": 1}, "on_each_pair's_order": {"agree": 3, "disagree": 0}, "mean_difference": 0.193, "mean_absolute_difference_as_percent_of_the_mean_size": 14.3, "mean_absolute_difference_in_changes_between_members_as_percent_of_their_mean_size": 2.1}}}]}